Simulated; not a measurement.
{"material": "I4₁/amd TiO₂(101) on Cmcm Ta₃N₅(001)", "family": "junctions of semiconductors and insulators", "design": {"substrate": "Ta3N5", "film": "TiO2 I4_1/amd", "fit": 1}, "method": "One abrupt interface between two stoichiometric slabs in vacuum, at 0 K, with the film strained to the substrate. Indices are on the axes of each space group's standard setting. Each crystal was relaxed beforehand in r²SCAN+rVV10 in VASP. The learned potential PET-MAD ranked its faces and endings, and with D3 chose the arrangement, and but for magnetic metals and some other magnets set the film's thinning and inner displacements and each slab's far face, which DFT holds as they are. r²SCAN+rVV10 in our DFT code (PAW, 480 eV, dipole correction) relaxed up to 6 Å on each side of the interface, and the same atoms of each slab alone, for up to three pairs of endings. The values are those of the pair with the highest work of separation less the cost of its two cuts, which is the potential's less what the bare slabs gain in DFT. Band edges are those of the unstrained bulk crystals in HSE06, plus any spin–orbit shift from r²SCAN in VASP, lined up by the atoms' potentials in each slab's middle, and followed to the interface along any field there.", "check_against_measurements": {"summary": "The valence offsets were compared with published measurements on 103 pairs, whatever face was measured, and the conduction offsets on 40, many of them derived from measured gaps. They were 0.91 and 0.93 eV off (root mean square). Half of the valence offsets were within 0.38 eV, but 19 missed by over 1 eV, and the worst by 3.9 eV. Sorted afterwards, those with a face that is said to be made neutral by a partly filled plane, or with a warning of a field, did no better than predicting no change, and those with a gap of over 6 eV were about 1.2 eV off. The work and the dipole are unchecked. About a fifth of the library was added after this comparison: most of its magnets, ordered alloys and semimetals, every crystal of over 24 atoms, and those with Pr, Nd or a noble gas.", "properties": {"valence offset": {"bar": "missed, with a mean error in a change of 0.92 eV, against a bar of 0.35 and 1.76 for predicting no change", "least_change_taken_as_resolved": "0.95 eV"}, "conduction offset": {"bar": "missed, with a mean error in a change of 0.70 eV, against a bar of 0.35 and 1.42 for predicting no change", "least_change_taken_as_resolved": "0.95 eV"}}}, "known_limit": "Our DFT code often warns that a k-mesh, which is shifted off Γ, lacks the crystal's symmetry. For 107 bulk crystals with that warning, the HSE06 gaps were within 0.1 eV of VASP's. Its effect on the slabs is untested.", "warnings": ["Nothing tests how far the two crystals would react in time, or whether this interface could be grown. Other faces, endings or oxygen contents can give very different values."], "caution": "Some of these results are doubtful; see the notes after them.", "substrate": {"formula": "Ta3N5", "space_group": "Cmcm", "lattice_lengths_A": [3.874, 10.24, 10.272], "face": "(001)", "cells_in_the_ending": 1, "outer_planes_before_relaxing": "TaN, N at 0.6 Å, TaN at 2.0 Å", "on_the_relaxed_bare_face": "each element's outermost atom lies at a depth of 0.0 Å for N and 0.2 Å for Ta", "hse06_gap_eV": 2.24, "r2scan_rvv10_gap_without_spin_orbit_coupling_eV": 1.58, "spin_orbit_coupling_included": true, "bare_ionisation_energy_eV": 5.39, "bare_electron_affinity_eV": 3.16}, "film": {"formula": "TiO2", "space_group": "I4_1/amd", "lattice_lengths_A": [3.785, 3.785, 9.516], "face": "(101)", "cells_in_the_ending": 1, "outer_planes_before_relaxing": "O, TiO at 0.8 Å, TiO at 1.5 Å, O at 2.3 Å", "on_the_relaxed_bare_face": "each element's outermost atom lies at a depth of 0.0 Å for O and 0.9 Å for Ti", "note": "The lattice lengths are the unstrained crystal's, and the bare levels the strained film's.", "hse06_gap_eV": 3.59, "r2scan_rvv10_gap_without_spin_orbit_coupling_eV": 2.48, "spin_orbit_coupling_included": false, "bare_ionisation_energy_eV": 8.6, "bare_electron_affinity_eV": 5.01}, "fit": "1 cell of TiO₂(101) on 1 of Ta₃N₅(001), with [010] along [100], in 19.8 Å² and 76 atoms; the film is strained by +2.3% and +0.0% in the plane and −0.8% along its normal", "values": {"valence_offset_eV": -1.58, "conduction_offset_eV": -0.22, "work_of_separation_J_per_m2": 2.16, "shortest_distance_across_A": 1.91, "interface_dipole_eV": 1.63, "alignment": "staggered (type II), with the lower conduction edge in TiO₂ and the higher valence edge in Ta₃N₅"}, "standard_errors": {}, "definitions": {"valence_offset_eV": "The film's valence edge less the substrate's.", "conduction_offset_eV": "The film's conduction edge less the substrate's.", "work_of_separation_J_per_m2": "The energy to part the interface into two relaxed slabs, with the film still strained.", "shortest_distance_across_A": "The shortest distance between an atom of the substrate and one of the film.", "interface_dipole_eV": "How far joining raises the film's levels against the substrate's, from where a common vacuum level puts them."}, "search": ["the learned potential PET-MAD, with D3's dispersion, relaxed 32 placings, and has a work of separation of 2.06 J/m² for this one", "Ta₃N₅ ends, before relaxing and in one cell of its face, in TaN, N at 0.6 Å, TaN at 2.0 Å", "TiO₂ ends, before relaxing and in one cell of its face, in O, TiO at 0.8 Å, TiO at 1.5 Å, O at 2.3 Å"], "other_endings": [], "bonding": "shortest distance across 1.91 Å (O–Ta, the film's atom first); contacts within 1.17 times their covalent radii and 0.7 Å of both atoms' shortest: O–Ta 5.0 per nm² at 1.91 Å, Ti–N 5.0 per nm² at 1.99 Å", "structure": {"cell_A": [[3.874, 0.0, 0.0], [1.937, 5.12, 0.0], [0.0, 0.0, 60.48]], "symbols": "Ta N N Ta N N N Ta Ta N N Ta N N N Ta Ta N N Ta N N N Ta Ta N N Ta N N N Ta Ta N N Ta N N N Ta O Ti O O Ti O O Ti O O Ti O O Ti O O Ti O O Ti O O Ti O O Ti O O Ti O O Ti O O Ti O", "substrate_atoms": 40, "positions_from_the_learned_potential_A": [[3.87, 1.46, 7.89], [1.93, 2.02, 7.62], [1.94, 4.82, 8.34], [1.94, 3.24, 9.45], [3.87, 2.51, 9.56], [1.94, 4.66, 10.96], [1.94, 1.99, 11.36], [3.88, 1.38, 11.56], [1.94, 3.75, 12.77], [3.87, 3.16, 12.91], [3.87, 0.48, 13.38], [3.87, 2.02, 14.72], [1.94, 2.69, 14.72], [3.87, 0.48, 16.06], [3.87, 3.16, 16.53], [1.94, 3.75, 16.67], [3.87, 1.37, 17.9], [1.94, 1.96, 18.05], [1.94, 4.64, 18.51], [1.94, 3.1, 19.86], [3.87, 2.43, 19.86], [1.94, 4.64, 21.2], [1.94, 1.96, 21.67], [3.87, 1.37, 21.81], [1.94, 3.75, 23.04], [3.87, 3.16, 23.18], [3.87, 0.48, 23.65], [3.87, 2.02, 24.99], [1.94, 2.69, 24.99], [3.87, 0.48, 26.34], [3.87, 3.16, 26.8], [1.94, 3.75, 26.94], [3.88, 1.37, 28.14], [1.94, 1.97, 28.18], [1.94, 4.68, 28.91], [1.94, 2.9, 30.17], [3.88, 2.43, 29.97], [1.94, 3.95, 31.85], [1.94, 1.08, 31.07], [3.88, 0.71, 31.29], [1.95, 2.37, 52.86], [1.95, 3.97, 51.99], [3.88, 4.45, 52.17], [3.89, 0.81, 51.5], [1.94, 1.16, 51.46], [1.95, 3.03, 50.49], [1.95, 0.78, 49.43], [1.96, 2.56, 48.61], [3.89, 2.94, 48.49], [1.95, 4.41, 47.95], [3.89, 4.76, 47.82], [1.95, 1.51, 47.08], [3.89, 4.46, 45.92], [1.95, 1.2, 45.18], [3.89, 1.55, 45.05], [1.95, 3.01, 44.46], [3.89, 3.36, 44.33], [1.95, 0.11, 43.59], [3.89, 3.06, 42.43], [3.89, 4.92, 41.69], [3.89, 0.15, 41.56], [1.95, 1.61, 40.97], [3.89, 1.96, 40.84], [3.89, 3.83, 40.1], [3.89, 1.66, 38.94], [3.89, 3.52, 38.2], [1.94, 3.86, 38.05], [1.94, 0.22, 37.49], [3.87, 0.55, 37.36], [3.87, 2.44, 36.62], [3.89, 0.26, 35.46], [3.89, 2.13, 34.78], [1.94, 2.47, 34.6], [3.88, 3.93, 34.01], [1.93, 4.24, 33.81], [3.87, 1.07, 33.16]], "relaxed_positions_A": [[3.87, 1.46, 7.89], [1.93, 2.02, 7.62], [1.94, 4.82, 8.34], [1.94, 3.24, 9.45], [3.87, 2.51, 9.56], [1.94, 4.66, 10.96], [1.94, 1.99, 11.36], [3.88, 1.38, 11.56], [1.94, 3.75, 12.77], [3.87, 3.16, 12.91], [3.87, 0.48, 13.38], [3.87, 2.02, 14.72], [1.94, 2.69, 14.72], [3.87, 0.48, 16.06], [3.87, 3.16, 16.53], [1.94, 3.75, 16.67], [3.87, 1.37, 17.9], [1.94, 1.96, 18.05], [1.94, 4.64, 18.51], [1.94, 3.1, 19.86], [3.87, 2.43, 19.86], [1.94, 4.64, 21.2], [1.94, 1.96, 21.67], [3.87, 1.37, 21.81], [1.94, 3.75, 23.04], [3.87, 3.16, 23.18], [3.87, 0.48, 23.65], [3.87, 2.02, 24.99], [1.94, 2.69, 24.99], [3.87, 0.48, 26.34], [3.87, 3.16, 26.8], [1.94, 3.75, 26.94], [3.87, 1.39, 28.13], [1.94, 1.98, 28.18], [1.94, 4.71, 28.97], [1.94, 2.92, 30.17], [3.87, 2.43, 29.95], [1.94, 3.95, 31.84], [1.94, 1.13, 31.13], [3.87, 0.7, 31.27], [1.94, 2.35, 52.86], [1.94, 3.96, 51.99], [3.88, 4.43, 52.18], [3.88, 0.79, 51.51], [1.94, 1.14, 51.46], [1.94, 3.01, 50.5], [1.94, 0.76, 49.43], [1.95, 2.55, 48.61], [3.88, 2.92, 48.5], [1.94, 4.4, 47.96], [3.88, 4.75, 47.82], [1.94, 1.49, 47.08], [3.88, 4.44, 45.92], [1.94, 1.19, 45.18], [3.88, 1.53, 45.05], [1.94, 3.0, 44.46], [3.88, 3.35, 44.33], [1.94, 0.09, 43.59], [3.88, 3.04, 42.43], [3.88, 4.91, 41.69], [3.88, 0.14, 41.56], [1.94, 1.6, 40.97], [3.88, 1.95, 40.84], [3.88, 3.82, 40.1], [3.88, 1.64, 38.94], [3.88, 3.51, 38.2], [1.94, 3.85, 38.06], [1.94, 0.2, 37.49], [3.88, 0.53, 37.35], [3.88, 2.43, 36.62], [3.88, 0.25, 35.45], [3.88, 2.13, 34.76], [1.94, 2.46, 34.59], [3.88, 3.93, 34.0], [1.94, 4.23, 33.81], [3.88, 1.06, 33.15]], "largest_force_eV_per_A": 0.035}, "notes_on_the_results": {"warnings": ["The slab of TiO₂ carries a field, by which its levels are put 0.12 eV lower at the interface than in its middle. The values are less sure for that."]}, "run_times": ["structure search with the learned potential PET-MAD and D3 (76 atoms): 148 s on 16 vCPUs (AMD EPYC).", "r²SCAN+rVV10 potentials and edges of a bulk crystal in our DFT code, 2 runs (6 to 16 atoms): 6 to 7 s each on 16 vCPUs (AMD EPYC, Intel Xeon).", "HSE06 band edges of a bulk crystal in our DFT code, 2 runs (6 to 16 atoms): 8 to 13 s each on 16 vCPUs (AMD EPYC).", "r²SCAN+rVV10 relaxation of a slab in our DFT code, 3 runs (36 to 76 atoms): 20 to 334 s each on 16 vCPUs (AMD EPYC).", "r²SCAN+rVV10 single point of a slab in our DFT code, 3 runs (36 to 76 atoms): 11 to 45 s each on 16 vCPUs (AMD EPYC)."]}